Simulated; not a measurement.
{"property": "how strain changes a point defect's energies", "host": "α-Al2O3", "formula": "Al2O3", "defect": "Ge on a site of Al paired with an interstitial H", "symbol": "Ge_Al–H_i", "method": "Plane-wave PAW DFT in our DFT code, in a supercell of 190 sites with one k-point away from Γ, Gaussian smearing of 0.01 eV and no symmetry, at 0 K and without vibrations, dispersion or spin–orbit coupling. Each charge starts from its own lowest site, structure and spin, which a search of many sites, rebonded shapes and random moves had found in r²SCAN and HSE06, without strain and with an older build. HSE06 relaxed the atoms to 0.005 eV/Å without strain, and to 0.01 at each strain of the series. DD-r²SCAN and r²SCAN each moved the atoms again, without strain. Each method has its own lattice and elastic constants, and its cutoff's middle is 510 eV in HSE06, 570 eV in DD-r²SCAN and 570 eV in r²SCAN. DD-r²SCAN is a dielectric-dependent global hybrid on r²SCAN, whose 32.2% of exact exchange is the inverse of r²SCAN's optical permittivity. G₀W₀ gives only the slope of the host's gap, on r²SCAN's orbitals and lattice and among 4×4×4 k-points. Each relaxed cell was searched for lower electronic states, with an open shell's net spin held. A strained one starts from the unstrained structure and magnetic order, so another form may come lower under strain. Dipoles come from the stress less the perfect supercell's, averaged over the defect's own symmetry. Charged formation energies have Kumagai and Oba's correction, with r²SCAN's static permittivity and its slope in the strain. Their dipoles take the band edge's own slope, in place of the program's estimated offset.", "known_error": "Against measurements, and as a share of their mean size, HSE06 missed the volumes of 12 dopants in Si, Ge, GaAs and diamond by 20% on average, the pressure shifts of 16 levels in Si, Ge, GaAs and InP by 19%, and the traceless dipoles of 6 defects in Si and diamond by 26%, with every clear sign right. Most of those levels' shifts are largely the band's own. No other host was checked, and so no oxide or nitride.", "definitions": "Strain and stress are positive in tension. The conventional cell's a lies along x and its b in the plane of x and y, and tensors are listed as xx, yy, zz, yz, xz and xy. The elastic dipole is minus the formation energy's slope in the strain, with the atoms' chemical potentials fixed. The relaxation volume is that energy's slope in the pressure, where 1 Å³ is 6.24 meV/GPa. It's the crystal's change of volume at a fixed number of sites. An atom's listed neighbours are only its nearest, and may leave out bonds that are over about a tenth longer. A charged defect's values depend on where its electrons go, and have the Fermi level tied to the valence band's top unless they name the conduction band. Where a strain splits either edge, dipoles and slopes take its mean, while the series takes the highest valence state and the lowest conduction one. Under biaxial strain the crystal is a film on the named plane with a free face, and under uniaxial stress a bar along the named direction with free sides, both by linear elasticity. The values hold only for the printed form and its copies under the host's symmetry. Any form on an unlike site or along an unlike bond wasn't strained, though it can lie close in energy and have slopes of the other sign.", "notes": ["By the search it can also take the charge +2, at which it wasn't strained.", "All the methods share a supercell and k-point that needn't have the host's symmetry. Where an unpaired electron has nearly equal orbitals to choose from, that can pick one or turn the dipole."], "host_crystal": {"space_group": "R-3c", "a_b_c_Å": {"HSE06": [4.753, 4.753, 12.98], "DD-r²SCAN": [4.719, 4.719, 12.89], "r²SCAN": [4.759, 4.759, 12.996]}, "volume_per_atom_Å3": {"HSE06": 8.46, "DD-r²SCAN": 8.29, "r²SCAN": 8.5}, "bulk_modulus_GPa": {"HSE06": 258, "DD-r²SCAN": 277, "r²SCAN": 255}, "elastic_constants_in_HSE06_GPa": {"C11": 500, "C12": 166, "C13": 121, "C14": 21, "C24": -21, "C33": 503, "C44": 150, "C56": 21, "C66": 167}, "band_gap_eV": {"HSE06": 8.17, "DD-r²SCAN": 10.51, "r²SCAN": 7.15}, "gap_under_pressure_meV_per_GPa": {"HSE06": 51.3, "DD-r²SCAN": 50.2, "r²SCAN": 49.6, "G₀W₀": 56.8}, "dipole_to_add_per_unit_charge_for_the_conduction_band_in_HSE06_eV": [17.6, 17.6, 5.3, 0.0, 0.0, 0.0]}, "states": [{"charge": 0, "net_spin_μB": 0, "structure_in_HSE06": {"point_group_within_0.1_Å": "3", "in_words": "One H lies between the sites, with 1 Ge at 1.48 Å. One Ge has 1 H at 1.48 Å and 6 O at 2.02 Å, and lies on a site of Al, which in the perfect crystal has 6 neighbours at a mean 1.91 Å.", "nearest_atoms_Å": ["H 0.00 0.00 -0.74", "Ge 0.00 0.00 0.74", "O 1.45 0.01 2.15", "O -0.72 -1.25 2.15", "O 1.04 1.61 0.11", "O -1.92 0.10 0.11", "O 0.87 -1.71 0.11", "O -0.73 1.25 2.15"]}, "Bader_charges_and_volumes_in_HSE06": "H -0.32 e and 4.0 Å³; Ge +2.29 e and 6.8 Å³; the perfect host's Al +2.59 e and 3.1 Å³; the perfect host's O -1.72 e and 12.0 Å³", "elastic_dipole_eV": {"HSE06": [15.6, 15.6, 0.8, 0.0, 0.0, 0.0], "DD-r²SCAN": [16.0, 16.0, 0.3, 0.0, 0.0, 0.0], "r²SCAN": [15.5, 15.5, 0.7, 0.0, 0.0, 0.0]}, "relaxation_volume_Å3": {"HSE06": 6.4, "DD-r²SCAN": 6.0, "r²SCAN": 6.4}, "slopes_of_the_formation_energy": {"meV_per_%_of_biaxial_strain": {"(0 0 1)": {"HSE06": -308, "DD-r²SCAN": -319, "r²SCAN": -307}}, "meV_per_%_of_strain_under_uniaxial_stress": {"[1 0 0]": {"HSE06": -108, "DD-r²SCAN": -112, "r²SCAN": -108}}}}, {"charge": -1, "net_spin_μB": 1, "structure_in_HSE06": {"point_group_within_0.04_Å": "3", "in_words": "One Ge has 1 H at 1.48 Å and 3 O at 1.95 Å, and lies 0.48 Å from a site of Al, which in the perfect crystal has 6 neighbours at a mean 1.91 Å. One H lies between the sites, with 1 Ge at 1.48 Å and 1 Al at 1.84 Å. The largest moments, in μB, are 0.44 on Ge.", "nearest_atoms_Å": ["Ge 0.00 0.00 0.74", "H 0.00 0.00 -0.74", "Al 0.00 0.00 -2.58", "O 1.05 1.60 0.38", "O -1.91 0.11 0.38", "O 0.86 -1.71 0.38"]}, "Bader_charges_and_volumes_in_HSE06": "Ge +1.76 e and 9.0 Å³; H -0.48 e and 4.1 Å³", "elastic_dipole_eV": {"HSE06": [25.5, 25.5, 9.3, 0.0, 0.0, 0.0], "DD-r²SCAN": [26.6, 26.6, 10.4, 0.0, 0.0, 0.0], "r²SCAN": [25.6, 25.6, 9.2, 0.0, 0.0, 0.0]}, "relaxation_volume_Å3": {"HSE06": 12.3, "DD-r²SCAN": 12.1, "r²SCAN": 12.4}, "relaxation_volume_with_the_Fermi_level_at_the_conduction_band_Å3": {"HSE06": 4.0, "DD-r²SCAN": 4.0, "r²SCAN": 4.4}, "slopes_of_the_formation_energy": {"meV_per_%_of_biaxial_strain": {"(0 0 1)": {"HSE06": -465, "DD-r²SCAN": -482, "r²SCAN": -468}}, "meV_per_%_of_strain_under_uniaxial_stress": {"[1 0 0]": {"HSE06": -163, "DD-r²SCAN": -170, "r²SCAN": -165}}}}, {"charge": -2, "net_spin_μB": 0, "structure_in_HSE06": {"point_group_within_0.1_Å": "3", "in_words": "One Ge has 1 H at 1.53 Å and 3 O at 2.04 Å, and lies 0.46 Å from a site of Al, which in the perfect crystal has 6 neighbours at a mean 1.91 Å. One H lies between the sites, with 1 Ge at 1.53 Å and 1 Al at 1.73 Å. The host's other largest moves are O by 0.34 Å, O by 0.34 Å and O by 0.34 Å.", "nearest_atoms_Å": ["Ge 0.00 0.00 -0.77", "H 0.00 0.00 0.77", "Al 0.00 0.00 2.49", "O 1.10 -1.66 -0.33", "O 0.89 1.78 -0.33", "O -1.99 -0.12 -0.33"]}, "Bader_charges_and_volumes_in_HSE06": "Ge +1.26 e and 10.9 Å³; H -0.58 e and 4.5 Å³", "elastic_dipole_eV": {"HSE06": [38.3, 38.3, 15.1, 0.0, 0.0, 0.0], "DD-r²SCAN": [40.1, 40.1, 16.8, 0.0, 0.0, 0.0], "r²SCAN": [38.0, 38.0, 14.6, 0.0, 0.0, 0.0]}, "relaxation_volume_Å3": {"HSE06": 18.7, "DD-r²SCAN": 18.4, "r²SCAN": 18.6}, "relaxation_volume_with_the_Fermi_level_at_the_conduction_band_Å3": {"HSE06": 2.2, "DD-r²SCAN": 2.3, "r²SCAN": 2.7}, "slopes_of_the_formation_energy": {"meV_per_%_of_biaxial_strain": {"(0 0 1)": {"HSE06": -692, "DD-r²SCAN": -720, "r²SCAN": -691}}, "meV_per_%_of_strain_under_uniaxial_stress": {"[1 0 0]": {"HSE06": -243, "DD-r²SCAN": -254, "r²SCAN": -244}}}}], "levels": [{"transition": "(0/-1)", "above_the_valence_band_eV": {"HSE06": 5.83, "DD-r²SCAN": 7.09, "r²SCAN": 4.94}, "growth_of_its_distance_from_the_valence_band_meV_per_GPa": {"HSE06": 37, "DD-r²SCAN": 38, "r²SCAN": 37}, "growth_of_its_distance_from_the_conduction_band_meV_per_GPa": {"HSE06": 15, "DD-r²SCAN": 12, "r²SCAN": 13}}, {"transition": "(-1/-2)", "above_the_valence_band_eV": {"HSE06": 6.05, "DD-r²SCAN": 7.45, "r²SCAN": 5.29}, "growth_of_its_distance_from_the_valence_band_meV_per_GPa": {"HSE06": 40, "DD-r²SCAN": 40, "r²SCAN": 39}, "growth_of_its_distance_from_the_conduction_band_meV_per_GPa": {"HSE06": 11, "DD-r²SCAN": 11, "r²SCAN": 11}}], "agreement_of_the_methods": "Each of the defect's volumes and slopes has 3 methods. Of the 15 that aren't close to zero, they agree on every sign, and their range is a median 4% of the largest size. They agree on the order of the charges' volumes. With r²SCAN in VASP at 600 eV, on the same lattice, elastic constants and k-points, the relaxation volume of the charge 0 is 6.6 Å³ against 6.4, which differs by 2% of the host's volume per atom. Its dipole's components change by up to 0.3 eV and its principal values by 0.3, of at most 15.5.", "series_in_HSE06": {"hydrostatic_pressure": {"volume_change_%": [-1.5, 0.0, 1.5], "pressure_GPa": [3.99, 0.0, -3.74], "band_gap_eV": [8.369, 8.17, 7.973], "charge_0": {"change_in_formation_energy_meV": [154, 0, -156], "mean_distance_from_H_to_its_1_nearest_Ge_Å": [1.479, 1.478, 1.476], "mean_distance_from_Ge_to_its_1_nearest_H_Å": [1.479, 1.478, 1.476]}, "charge_-1": {"change_in_formation_energy_meV": [297, 0, -293], "mean_distance_from_Ge_to_its_1_nearest_H_Å": [1.479, 1.48, 1.481], "mean_distance_from_H_to_its_1_nearest_Ge_Å": [1.479, 1.48, 1.481]}, "charge_-2": {"change_in_formation_energy_meV": [450, 0, -444], "mean_distance_from_Ge_to_its_1_nearest_H_Å": [1.531, 1.534, 1.536], "mean_distance_from_H_to_its_1_nearest_Ge_Å": [1.531, 1.534, 1.536]}, "(0/-1)_above_the_valence_band_eV": [5.978, 5.835, 5.698], "(-1/-2)_above_the_valence_band_eV": [6.208, 6.055, 5.903]}, "biaxial_strain_on_(0 0 1)": {"strain_%": [-2.0, -1.0, 0.0, 1.0, 2.0], "stress_GPa": [-13.01, -6.29, 0.0, 5.88, 11.37], "volume_change_per_unit_strain": 1.52, "band_gap_eV": [8.594, 8.408, 8.17, 7.843, 7.519], "rise_of_the_valence_top_beyond_its_mean_slope_meV": [222, 88, 0, -2, -6], "charge_0": {"change_in_formation_energy_meV": [620, 309, 0, -307, -613], "mean_distance_from_H_to_its_1_nearest_Ge_Å": [1.488, 1.483, 1.478, 1.473, 1.469], "mean_distance_from_Ge_to_its_1_nearest_H_Å": [1.488, 1.483, 1.478, 1.473, 1.469]}, "charge_-1": {"change_in_formation_energy_meV": [716, 379, 0, -460, -912], "mean_distance_from_Ge_to_its_1_nearest_H_Å": [1.475, 1.477, 1.48, 1.483, 1.486], "mean_distance_from_H_to_its_1_nearest_Ge_Å": [1.475, 1.477, 1.48, 1.483, 1.486]}, "charge_-2": {"change_in_formation_energy_meV": [929, 513, 0, -686, -1366], "mean_distance_from_Ge_to_its_1_nearest_H_Å": [1.523, 1.529, 1.534, 1.538, 1.541], "mean_distance_from_H_to_its_1_nearest_Ge_Å": [1.523, 1.529, 1.534, 1.538, 1.541]}, "(0/-1)_above_the_valence_band_eV": [5.93, 5.905, 5.835, 5.682, 5.536], "(-1/-2)_above_the_valence_band_eV": [6.268, 6.189, 6.055, 5.828, 5.6]}, "uniaxial_stress_along_[1 0 0]": {"strain_%": [-1.0, 0.0, 1.0], "stress_GPa": [-4.3, 0.0, 4.23], "volume_change_per_unit_strain": 0.53, "band_gap_eV": [8.242, 8.17, 8.053], "rise_of_the_valence_top_beyond_its_mean_slope_meV": [40, 0, 0], "charge_0": {"change_in_formation_energy_meV": [105, 0, -112], "mean_distance_from_H_to_its_1_nearest_Ge_Å": [1.48, 1.478, 1.475], "mean_distance_from_Ge_to_its_1_nearest_H_Å": [1.48, 1.478, 1.475]}, "charge_-1": {"change_in_formation_energy_meV": [121, 0, -164], "mean_distance_from_Ge_to_its_1_nearest_H_Å": [1.479, 1.48, 1.481], "mean_distance_from_H_to_its_1_nearest_Ge_Å": [1.479, 1.48, 1.481]}, "charge_-2": {"change_in_formation_energy_meV": [157, 0, -246], "mean_distance_from_Ge_to_its_1_nearest_H_Å": [1.532, 1.534, 1.535], "mean_distance_from_H_to_its_1_nearest_Ge_Å": [1.532, 1.534, 1.535]}, "(0/-1)_above_the_valence_band_eV": [5.851, 5.835, 5.783], "(-1/-2)_above_the_valence_band_eV": [6.09, 6.055, 5.973]}}, "run_times": ["HSE06 relaxation and search for lower states of the perfect supercell, in our DFT code (190 atoms): 35 s on one H200.", "HSE06 relaxation and search for lower states, in our DFT code, 3 runs (191 atoms): 29 to 37 s each on one H100.", "HSE06 relaxations and searches for lower states under strain of the perfect supercell, in our DFT code (190 atoms): 43 s on one H100.", "HSE06 relaxations and searches for lower states under strain of the perfect supercell, in our DFT code, 2 runs (190 atoms): 41 to 74 s each on one H200.", "HSE06 relaxations and searches for lower states under strain, in our DFT code, 3 runs (191 atoms): 150 to 208 s each on one H100.", "DD-r²SCAN relaxation and search for lower states of the perfect supercell, in our DFT code (190 atoms): 36 s on one H200.", "DD-r²SCAN relaxation and search for lower states, in our DFT code, 3 runs (191 atoms): 38 to 51 s each on one H100.", "r²SCAN relaxation and search for lower states of the perfect supercell, in our DFT code (190 atoms): 118 s on 8 vCPUs (AMD EPYC).", "r²SCAN relaxation and search for lower states, in our DFT code, 3 runs (191 atoms): 118 to 373 s each on 8 vCPUs (AMD EPYC 9755, Intel Xeon)."]}